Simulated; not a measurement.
{"series": "Local modes of B_Si–v_O in hafnon, HfSiO₄, by charge", "what_changes": "the charge", "about": "These values are gathered from the members' own records, and the series may have further members that aren't given here. A pair of members is compared in the methods that have both. The methods disagree on it if two put it in opposite orders, each by more than any stated margin, and it's otherwise too close to tell if one is within that margin. Signs are counted likewise. A percentage is null where the mean size is within the margin. Agreement between methods doesn't show that they're right.", "quantities": [{"quantity": "the harmonic wavenumber of the highest local vibrational mode of the defect's light atoms and their neighbours, in cm⁻¹", "methods_and_checks": ["Plane-wave PAW DFT in VASP, by finite displacements, in cells of 64 to 224 sites. Each method relaxes the defect itself, on one fixed lattice. A mode counts as local only outside the host's phonon bands, so a defect with none may still vibrate faster than one whose mode lies in a gap between them. Another method's value is for the mode that is highest in r²SCAN, though it may not be that method's own highest. It's r²SCAN's value times their ratio, which may be from a smaller cell or fewer k-points. A small v is a vacancy. For modes of heavier atoms, r²SCAN passed a check against 45 measured lines in semiconductors, with none in an oxide. It found no mode for one. Its harmonic values of the rest were 2.0% off on average and 9% at worst, and its changes between defects in one host were 8% off, with the right sign in 269 of the 270 that were over 3%. HSE06 was about 2% off, and PBEsol and RPBE 3 to 4% too low."], "members": [{"member": "0", "note": "In r²SCAN it lies 9% above the host's phonon bands. The light atom with the largest share is B (69%), which is nearest to O at 1.39 Å and O at 1.40 Å.", "r²SCAN": 1223.0, "HSE06": 1244.0, "PBEsol": 1205.0, "RPBE": 1214.0}, {"member": "+1", "note": "In r²SCAN it lies 11% above the host's phonon bands. The light atom with the largest share is B (69%), which is nearest to O at 1.39 Å and O at 1.39 Å.", "r²SCAN": 1240.0, "HSE06": 1262.0, "PBEsol": 1227.0, "RPBE": 1241.0}], "agreement": {"margin": 10.0, "all methods": {"on_each_member's_sign": {"agree": 2, "disagree": 0}, "on_each_pair's_order": {"agree": 1, "disagree": 0}}, "HSE06 against r²SCAN": {"on_each_member's_sign": {"agree": 2, "disagree": 0}, "on_each_pair's_order": {"agree": 1, "disagree": 0}, "mean_difference": 21.5, "mean_absolute_difference_as_percent_of_the_mean_size": 1.7, "mean_absolute_difference_in_changes_between_members_as_percent_of_their_mean_size": 5.9}, "PBEsol against r²SCAN": {"on_each_member's_sign": {"agree": 2, "disagree": 0}, "on_each_pair's_order": {"agree": 1, "disagree": 0}, "mean_difference": -15.5, "mean_absolute_difference_as_percent_of_the_mean_size": 1.3, "mean_absolute_difference_in_changes_between_members_as_percent_of_their_mean_size": 29.4}, "RPBE against r²SCAN": {"on_each_member's_sign": {"agree": 2, "disagree": 0}, "on_each_pair's_order": {"agree": 1, "disagree": 0}, "mean_difference": -4.0, "mean_absolute_difference_as_percent_of_the_mean_size": 0.4, "mean_absolute_difference_in_changes_between_members_as_percent_of_their_mean_size": 58.8}}}]}